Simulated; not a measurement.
{"formula": "La3AlCrSe7", "space_group": "P1", "property": "magnetic ground state among collinear orders", "method": {"name": "r²SCAN+rVV10", "program": "dft", "known_error": "On insulators without a U in our tests, it told rightly whether a magnet has a net moment or is an antiferromagnet in 124 of 135, missed measured ordered moments by 0.4 μB on average, and gave an order to 9 of 22 that really have none. Its competing phases and elements may have used any of our builds. Put on one zero, their energies agreed within 0.13 meV per atom in nine of ten, but about one magnetic run in fifty ended in another state."}, "notes": ["The moments are spins alone, and a site's is that within a sphere whose radius is about 0.4 of its atom's shortest bond.", "A label such as Cr1 counts that element's sites, in the structure's order.", "Without a U, the gap in r²SCAN+rVV10 of a compound with moments on an open d shell can be several times too narrow."], "caution": "Some of these results are doubtful; see the notes after them.", "structure": {"cell": {"a": 6.337, "b": 10.546, "c": 10.553, "alpha": 119.78, "beta": 90.26, "gamma": 90.37}, "sites": [["La", "1a", 0, 0, 0], ["La", "1a", 0, 0.9189, 0.5191], ["La", "1a", 0.0013, 0.521, 0.6042], ["La", "1a", 0.4968, 0.3763, 0.2295], ["La", "1a", 0.4996, 0.7721, 0.1458], ["La", "1a", 0.5015, 0.2922, 0.7494], ["Al", "1a", 0.4161, 0.8149, 0.7072], ["Al", "1a", 0.915, 0.4822, 0.042], ["Cr", "1a", 0.2889, 0.1483, 0.3767], ["Cr", "1a", 0.7908, 0.1494, 0.3763], ["Se", "1a", 0.0209, 0.2403, 0.6146], ["Se", "1a", 0.0426, 0.2878, 0.2833], ["Se", "1a", 0.0593, 0.9105, 0.2322], ["Se", "1a", 0.2723, 0.6677, 0.4683], ["Se", "1a", 0.2741, 0.0535, 0.7996], ["Se", "1a", 0.2739, 0.7249, 0.8562], ["Se", "1a", 0.2847, 0.4789, 0.0397], ["Se", "1a", 0.522, 0.385, 0.5203], ["Se", "1a", 0.5418, 0.0063, 0.4662], ["Se", "1a", 0.5584, 0.0547, 0.1413], ["Se", "1a", 0.7712, 0.2438, 0.954], ["Se", "1a", 0.7729, 0.5751, 0.8951], ["Se", "1a", 0.7738, 0.6281, 0.2805], ["Se", "1a", 0.7858, 0.8127, 0.7065]], "relaxed_in": "r²SCAN+rVV10", "starting_structure": "a guess, made by putting other elements into another crystal's structure, and relaxing or resizing it with learned potentials"}, "values": {"magnetic_order": "antiferromagnetic", "kind_of_order_is_decided_in_this_method": false, "net_moment_μB_per_formula_unit": 0.0, "site_moments_μB": {"Cr1": [3.48, -3.48], "Cr2": [3.46, -3.46], "Se10": [0.03, -0.03], "Se9": [0.04, -0.04], "Se3": [0.03, -0.03]}, "list_of_orders": [{"order": "parallel spins", "energy_meV_per_magnetic_atom": 0}, {"order": "spins opposed in none of the Cr–Cr pairs at 3.15 Å and 2/3 at 10.58 Å", "energy_meV_per_magnetic_atom": 0.7}, {"order": "the ground state's order (spins opposed in half of the Cr–Cr pairs at 3.15 Å and 2/3 at 10.58 Å)", "energy_meV_per_magnetic_atom": 12.2}, {"order": "spins opposed in half of the Cr–Cr pairs at 3.15 Å and none at 10.58 Å", "energy_meV_per_magnetic_atom": 14.3}, {"order": "spins opposed in all of the Cr–Cr pairs at 3.15 Å and 2/3 at 10.58 Å", "energy_meV_per_magnetic_atom": 124}]}, "ground_state": {"method": "r²SCAN+rVV10", "program": "dft", "energy_above_hull_meV_per_atom": 0}, "notes_on_the_results": {"notes": ["By their coarse meshes of k-points, the list's energies can be several meV off.", "The crystal's relaxation began in space group P6_3 with 24 atoms in the primitive cell, and didn't keep that symmetry.", "The magnetic order is undecided, since the lowest states are too close to rank with confidence. One of them has a net moment of 4.0 μB per formula unit, and the values are for another. Spins are opposed in all of the Cr1–Cr2 pairs at 3.16 Å and in none at 3.18 Å. The spins form (1 −1 0) layers 2.6 Å apart, two up and two down.", "This is the lowest state found from six collinear starts. The list's distances and energies, per Cr, are from rougher runs with fewer k-points, on the structure to which parallel spins first relaxed. With the two compared states relaxed and with the full k-points, this state lies 0.2 meV per Cr below parallel spins. The gap depends on the order: in r²SCAN+rVV10 and on the same k-points, another state, with a net moment of 4.0 μB per formula unit, has a gap that is 0.33 eV narrower. The list leaves out further states, from +160 up. In the list, the state at 0 is a metal.", "This order ends lower than in the list, after a relaxation that shifts atoms by up to 0.13 Å.", "Parallel spins gain 9.0 meV per Cr by a distortion that changes the crystal's symmetry, to which an opposed order led, and the comparison allows for that."]}}